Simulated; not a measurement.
{"material": "P4₂/mbc PdSe(100) on R3m InSe(0001)", "family": "junctions of semiconductors and insulators", "design": {"substrate": "InSe R3m", "film": "PdSe", "fit": 1}, "method": "One abrupt interface between two stoichiometric slabs in vacuum, at 0 K, with the film strained to the substrate. Indices are on the axes of each space group's standard setting. Each crystal was relaxed beforehand in r²SCAN+rVV10 in VASP. The learned potential PET-MAD ranked its faces and endings, and with D3 chose the arrangement, and but for magnetic metals and some other magnets set the film's thinning and inner displacements and each slab's far face, which DFT holds as they are. r²SCAN+rVV10 in our DFT code (PAW, 480 eV, dipole correction) relaxed up to 6 Å on each side of the interface, and the same atoms of each slab alone, for up to three pairs of endings. The values are those of the pair with the highest work of separation less the cost of its two cuts, which is the potential's less what the bare slabs gain in DFT. Band edges are those of the unstrained bulk crystals in HSE06, plus any spin–orbit shift from r²SCAN in VASP, lined up by the atoms' potentials in each slab's middle, and followed to the interface along any field there.", "check_against_measurements": {"summary": "The valence offsets were compared with published measurements on 103 pairs, whatever face was measured, and the conduction offsets on 40, many of them derived from measured gaps. They were 0.91 and 0.93 eV off (root mean square). Half of the valence offsets were within 0.38 eV, but 19 missed by over 1 eV, and the worst by 3.9 eV. Sorted afterwards, those with a face that is said to be made neutral by a partly filled plane, or with a warning of a field, did no better than predicting no change, and those with a gap of over 6 eV were about 1.2 eV off. The work and the dipole are unchecked. About a fifth of the library was added after this comparison: most of its magnets, ordered alloys and semimetals, every crystal of over 24 atoms, and those with Pr, Nd or a noble gas.", "properties": {"valence offset": {"bar": "missed, with a mean error in a change of 0.92 eV, against a bar of 0.35 and 1.76 for predicting no change", "least_change_taken_as_resolved": "0.95 eV"}, "conduction offset": {"bar": "missed, with a mean error in a change of 0.70 eV, against a bar of 0.35 and 1.42 for predicting no change", "least_change_taken_as_resolved": "0.95 eV"}}}, "known_limit": "Our DFT code often warns that a k-mesh, which is shifted off Γ, lacks the crystal's symmetry. For 107 bulk crystals with that warning, the HSE06 gaps were within 0.1 eV of VASP's. Its effect on the slabs is untested.", "warnings": ["Only those faces of PdSe that have small cells were tried, so it may have one of lower energy.", "Nothing tests how far the two crystals would react in time, or whether this interface could be grown. Other faces, endings or oxygen contents can give very different values."], "substrate": {"formula": "InSe", "space_group": "R3m", "lattice_lengths_A": [4.022, 4.022, 25.297], "face": "(0001)", "cells_in_the_ending": 1, "outer_planes_before_relaxing": "Se, In at 1.3 Å", "on_the_relaxed_bare_face": "each element's outermost atom lies at a depth of 0.0 Å for Se and 1.3 Å for In", "hse06_gap_eV": 1.12, "r2scan_rvv10_gap_without_spin_orbit_coupling_eV": 0.8, "spin_orbit_coupling_included": true, "bare_ionisation_energy_eV": 5.68, "bare_electron_affinity_eV": 4.56}, "film": {"formula": "PdSe", "space_group": "P4_2/mbc", "lattice_lengths_A": [11.649, 11.649, 7.026], "face": "(100)", "cells_in_the_ending": 1, "outer_planes_before_relaxing": "Pd, Se₂ at 0.6 Å, Pd₂ at 1.1 Å, Pd₂Se₄ at 1.5 Å", "on_the_relaxed_bare_face": "each element's outermost atom lies at a depth of 0.0 Å for Se and 0.1 Å for Pd", "note": "The lattice lengths are the unstrained crystal's, and the bare levels the strained film's.", "hse06_gap_eV": 0.91, "r2scan_rvv10_gap_without_spin_orbit_coupling_eV": 0.36, "spin_orbit_coupling_included": true, "bare_ionisation_energy_eV": 5.93, "bare_electron_affinity_eV": 5.02}, "fit": "1 cell of PdSe(100) on 6 of InSe(0001), with [001] along [10-10], in 84.1 Å² and 168 atoms; the film is strained by +3.6% and −0.8% in the plane and −0.8% along its normal", "values": {"valence_offset_eV": 0.06, "conduction_offset_eV": -0.15, "work_of_separation_J_per_m2": 0.39, "shortest_distance_across_A": 2.63, "interface_dipole_eV": 0.31, "alignment": "between types I and II, as the two valence edges are nearly level"}, "standard_errors": {"work_of_separation_J_per_m2": 0.01, "valence_offset_eV": 0.02, "conduction_offset_eV": 0.02, "interface_dipole_eV": 0.06, "shortest_distance_across_A": 0.03}, "definitions": {"valence_offset_eV": "The film's valence edge less the substrate's.", "conduction_offset_eV": "The film's conduction edge less the substrate's.", "work_of_separation_J_per_m2": "The energy to part the interface into two relaxed slabs, with the film still strained.", "shortest_distance_across_A": "The shortest distance between an atom of the substrate and one of the film.", "interface_dipole_eV": "How far joining raises the film's levels against the substrate's, from where a common vacuum level puts them.", "standard_errors": "Rough allowances for tied endings, a field in a slab, charge in r²SCAN's bands or a semimetal's gap on the k-mesh. They aren't statistical, and leave out the method's own error."}, "search": ["the learned potential PET-MAD, with D3's dispersion, relaxed 32 placings of 2 pairs of endings, and has a work of separation of 0.41 J/m² for this one", "InSe ends, before relaxing and in one cell of its face, in Se, In at 1.3 Å", "PdSe ends, before relaxing and in one cell of its face, in Pd, Se₂ at 0.6 Å, Pd₂ at 1.1 Å, Pd₂Se₄ at 1.5 Å"], "other_endings": ["in the same DFT with PdSe ending in Pd, Pd₂Se₄ at 0.7 Å, Pd₂ at 1.1 Å, Se₂ at 1.5 Å, which ranks 0.00 J/m² behind: valence offset +0.10 eV, conduction offset −0.12 eV, dipole +0.43 eV and work of separation 0.37 J/m², with a bare ionisation energy of 6.01 eV for PdSe and Pd–Se nearest across (its joined cell's furthest atom, of Pd, moved 1.84 Å; less sure, for next to no gap in the joined cell, a rearranged joined cell and a rearranged bare slab)", "another pair of endings ties with the first, in this ranking or in the potential's alone, so its values could have come first"], "bonding": "shortest distance across 2.63 Å (Pd–Se, the film's atom first); contacts within 1.17 times their covalent radii and 0.7 Å of both atoms' shortest: Pd–Se 1.2 per nm² at 2.63 Å", "structure": {"cell_A": [[0.0, 6.966, 0.0], [-12.066, 0.0, 0.0], [0.0, 0.0, 60.48]], "symbols": "Se In In Se Se In In Se Se In In Se Se In In Se Se In In Se Se In In Se Se In In Se Se In In Se Se In In Se Se In In Se Se In In Se Se In In Se Se In In Se Se In In Se Se In In Se Se In In Se Se In In Se Se In In Se Pd Se Se Pd Pd Pd Pd Se Se Se Se Pd Pd Se Se Se Se Pd Pd Pd Pd Se Se Pd Pd Se Se Pd Pd Pd Pd Se Se Se Se Pd Pd Se Se Se Se Pd Pd Pd Pd Se Se Pd Pd Se Se Pd Pd Pd Pd Se Se Se Se Pd Pd Se Se Se Se Pd Pd Pd Pd Se Se Pd Pd Se Se Pd Pd Pd Pd Se Se Se Se Pd Pd Se Se Se Se Pd Pd Pd Pd Se Se Pd", "substrate_atoms": 72, "positions_from_the_learned_potential_A": [[-6.03, 3.49, 7.25], [-8.04, 2.33, 8.52], [-8.04, 2.32, 11.32], [-4.02, 0.0, 12.59], [-8.04, 2.32, 15.69], [-6.03, 1.16, 16.96], [-6.03, 1.16, 19.75], [-8.04, 2.32, 21.02], [-6.03, 1.16, 24.13], [-8.05, 0.0, 25.43], [-10.06, 3.43, 28.22], [-6.03, 1.16, 29.52], [-8.04, 0.01, 7.25], [-10.05, 5.81, 8.52], [-10.06, 5.81, 11.32], [-6.03, 3.48, 12.59], [-10.06, 5.81, 15.69], [-8.04, 4.64, 16.96], [-8.04, 4.64, 19.75], [-10.06, 5.81, 21.02], [-8.04, 4.64, 24.13], [-10.06, 3.48, 25.41], [-11.98, 6.93, 28.2], [-8.07, 4.62, 29.49], [-2.01, 3.49, 7.25], [-4.02, 2.33, 8.52], [-4.02, 2.32, 11.32], [-0.0, 0.0, 12.59], [-4.02, 2.32, 15.69], [-2.01, 1.16, 16.96], [-2.01, 1.16, 19.75], [-4.02, 2.32, 21.02], [-2.01, 1.16, 24.13], [-4.03, 0.01, 25.38], [-6.08, 3.43, 28.17], [-1.98, 1.15, 29.38], [-4.02, 0.01, 7.25], [-6.03, 5.81, 8.52], [-6.03, 5.81, 11.32], [-2.01, 3.48, 12.59], [-6.03, 5.81, 15.69], [-4.02, 4.64, 16.96], [-4.02, 4.64, 19.75], [-6.03, 5.81, 21.02], [-4.02, 4.64, 24.13], [-6.04, 3.48, 25.39], [-8.04, 6.96, 28.26], [-4.03, 4.64, 29.28], [-10.05, 3.49, 7.25], [-12.06, 2.33, 8.52], [-0.0, 2.32, 11.32], [-8.04, 0.0, 12.59], [-0.0, 2.32, 15.69], [-10.06, 1.16, 16.96], [-10.06, 1.16, 19.75], [0.0, 2.32, 21.02], [-10.06, 1.16, 24.13], [-12.06, 0.0, 25.4], [-1.97, 3.5, 28.13], [-10.04, 1.14, 29.59], [-12.06, 0.01, 7.25], [-2.01, 5.81, 8.52], [-2.01, 5.81, 11.32], [-10.06, 3.48, 12.59], [-2.01, 5.81, 15.69], [-12.07, 4.64, 16.96], [0.0, 4.64, 19.75], [-2.01, 5.81, 21.02], [-0.0, 4.64, 24.13], [-2.01, 3.48, 25.37], [-4.07, 0.04, 28.15], [-12.06, 4.62, 29.48], [-7.7, 1.16, 53.02], [-9.9, 6.28, 53.22], [-9.89, 2.98, 53.23], [-8.05, 4.63, 52.78], [-11.71, 4.63, 52.52], [-3.72, 6.06, 52.44], [-3.71, 3.2, 52.44], [-1.32, 2.82, 52.6], [-1.33, 6.43, 52.59], [-6.26, 2.98, 52.46], [-6.27, 6.28, 52.45], [-9.87, 1.15, 51.54], [-0.79, 1.15, 50.86], [-4.11, 6.33, 50.07], [-4.11, 2.94, 50.07], [-9.08, 6.45, 49.91], [-9.08, 2.82, 49.92], [-6.57, 3.06, 49.99], [-6.57, 6.22, 49.98], [-10.75, 4.63, 49.74], [-2.43, 4.63, 49.64], [-0.55, 3.05, 49.27], [-0.54, 6.21, 49.26], [-3.53, 1.16, 48.6], [-9.56, 1.15, 48.18], [-6.57, 3.09, 47.51], [-6.55, 6.2, 47.51], [-8.47, 4.65, 47.14], [-4.69, 4.64, 46.99], [-0.55, 6.34, 46.8], [-0.56, 2.91, 46.81], [-3.05, 6.52, 46.78], [-3.05, 2.74, 46.78], [-10.13, 2.93, 46.63], [-10.13, 6.37, 46.62], [-6.84, 1.17, 46.0], [-3.63, 1.15, 44.99], [-0.33, 6.36, 44.36], [-0.33, 2.92, 44.37], [-7.41, 2.77, 44.21], [-7.42, 6.54, 44.21], [-9.91, 2.94, 44.19], [-9.91, 6.37, 44.18], [-5.78, 4.65, 44.01], [-2.0, 4.63, 43.86], [-3.9, 6.19, 43.48], [-3.91, 3.09, 43.48], [-0.9, 1.17, 42.82], [-6.94, 1.17, 42.39], [-9.93, 6.19, 41.73], [-9.94, 3.09, 41.73], [-8.03, 4.64, 41.35], [-11.81, 4.65, 41.21], [-3.88, 6.37, 41.03], [-3.88, 2.94, 41.02], [-1.38, 2.77, 41.0], [-1.38, 6.54, 41.0], [-6.37, 2.91, 40.84], [-6.37, 6.36, 40.85], [-9.66, 1.15, 40.22], [-0.8, 1.17, 39.21], [-4.1, 6.37, 38.59], [-4.1, 2.93, 38.58], [-9.09, 6.52, 38.43], [-9.09, 2.74, 38.43], [-6.59, 2.92, 38.4], [-6.59, 6.34, 38.4], [-10.72, 4.64, 38.22], [-2.44, 4.65, 38.07], [-0.54, 3.09, 37.69], [-0.52, 6.2, 37.7], [-3.53, 1.16, 37.03], [-9.56, 1.15, 36.61], [-6.59, 3.05, 35.93], [-6.59, 6.21, 35.94], [-8.47, 4.64, 35.53], [-4.72, 4.64, 35.49], [-0.54, 6.22, 35.24], [-0.54, 3.06, 35.24], [-3.03, 6.44, 35.33], [-3.03, 2.84, 35.32], [-10.14, 2.93, 35.1], [-10.15, 6.34, 35.09], [-6.89, 1.15, 34.35], [-3.81, 1.15, 33.74], [-0.36, 6.31, 32.79], [-0.35, 2.99, 32.79], [-7.47, 2.79, 32.6], [-7.47, 6.47, 32.6], [-9.87, 3.15, 32.69], [-9.88, 6.12, 32.68], [-5.84, 4.63, 32.76], [-2.13, 4.64, 32.47], [-4.01, 6.26, 32.14], [-4.0, 3.0, 32.13], [-1.75, 1.17, 31.99]], "relaxed_positions_A": [[-6.03, 3.49, 7.25], [-8.04, 2.33, 8.52], [-8.04, 2.32, 11.32], [-4.02, 0.0, 12.59], [-8.04, 2.32, 15.69], [-6.03, 1.16, 16.96], [-6.03, 1.16, 19.75], [-8.04, 2.32, 21.02], [-6.03, 1.16, 24.13], [-8.05, 0.0, 25.42], [-10.04, 3.46, 28.21], [-6.02, 1.17, 29.49], [-8.04, 0.01, 7.25], [-10.05, 5.81, 8.52], [-10.06, 5.81, 11.32], [-6.03, 3.48, 12.59], [-10.06, 5.81, 15.69], [-8.04, 4.64, 16.96], [-8.04, 4.64, 19.75], [-10.06, 5.81, 21.02], [-8.04, 4.64, 24.13], [-10.05, 3.48, 25.4], [-11.98, 6.95, 28.19], [-8.04, 4.64, 29.48], [-2.01, 3.49, 7.25], [-4.02, 2.33, 8.52], [-4.02, 2.32, 11.32], [0.0, 0.0, 12.59], [-4.02, 2.32, 15.69], [-2.01, 1.16, 16.96], [-2.01, 1.16, 19.75], [-4.02, 2.32, 21.02], [-2.01, 1.16, 24.13], [-4.03, 0.01, 25.37], [-6.08, 3.44, 28.16], [-1.98, 1.17, 29.36], [-4.02, 0.01, 7.25], [-6.03, 5.81, 8.52], [-6.03, 5.81, 11.32], [-2.01, 3.48, 12.59], [-6.03, 5.81, 15.69], [-4.02, 4.64, 16.96], [-4.02, 4.64, 19.75], [-6.03, 5.81, 21.02], [-4.02, 4.64, 24.13], [-6.04, 3.48, 25.38], [-8.04, 6.97, 28.24], [-4.02, 4.65, 29.26], [-10.05, 3.49, 7.25], [-12.06, 2.33, 8.52], [0.0, 2.32, 11.32], [-8.04, 0.0, 12.59], [0.0, 2.32, 15.69], [-10.06, 1.16, 16.96], [-10.06, 1.16, 19.75], [0.0, 2.32, 21.02], [-10.06, 1.16, 24.13], [-12.06, 0.0, 25.39], [-1.96, 3.51, 28.12], [-10.05, 1.16, 29.59], [-12.06, 0.01, 7.25], [-2.01, 5.81, 8.52], [-2.01, 5.81, 11.32], [-10.06, 3.48, 12.59], [-2.01, 5.81, 15.69], [-12.07, 4.64, 16.96], [0.0, 4.64, 19.75], [-2.01, 5.81, 21.02], [0.0, 4.64, 24.13], [-2.0, 3.48, 25.37], [-4.06, 0.05, 28.13], [-12.05, 4.64, 29.48], [-7.68, 1.16, 53.08], [-9.88, 6.28, 53.28], [-9.87, 2.98, 53.29], [-8.03, 4.63, 52.85], [-11.69, 4.63, 52.58], [-3.7, 6.06, 52.5], [-3.7, 3.21, 52.5], [-1.31, 2.82, 52.66], [-1.31, 6.43, 52.66], [-6.25, 2.99, 52.52], [-6.25, 6.29, 52.52], [-9.85, 1.15, 51.6], [-0.77, 1.15, 50.92], [-4.09, 6.33, 50.14], [-4.1, 2.94, 50.14], [-9.06, 6.45, 49.97], [-9.07, 2.82, 49.98], [-6.55, 3.06, 50.05], [-6.55, 6.22, 50.04], [-10.73, 4.63, 49.81], [-2.41, 4.64, 49.7], [-0.53, 3.05, 49.33], [-0.53, 6.21, 49.33], [-3.51, 1.16, 48.66], [-9.55, 1.16, 48.24], [-6.55, 3.1, 47.58], [-6.54, 6.2, 47.57], [-8.46, 4.65, 47.2], [-4.67, 4.64, 47.05], [-0.53, 6.34, 46.87], [-0.54, 2.91, 46.87], [-3.04, 6.52, 46.84], [-3.04, 2.75, 46.84], [-10.12, 2.93, 46.69], [-10.11, 6.38, 46.68], [-6.82, 1.17, 46.06], [-3.61, 1.15, 45.06], [-0.32, 6.36, 44.42], [-0.31, 2.92, 44.43], [-7.4, 2.77, 44.28], [-7.4, 6.54, 44.28], [-9.9, 2.95, 44.25], [-9.9, 6.37, 44.24], [-5.76, 4.65, 44.07], [-1.98, 4.64, 43.92], [-3.88, 6.2, 43.54], [-3.9, 3.09, 43.54], [-0.89, 1.17, 42.88], [-6.92, 1.17, 42.46], [-9.91, 6.19, 41.8], [-9.93, 3.09, 41.8], [-8.01, 4.64, 41.42], [-11.79, 4.65, 41.27], [-3.86, 6.37, 41.09], [-3.86, 2.94, 41.09], [-1.36, 2.77, 41.06], [-1.36, 6.55, 41.06], [-6.35, 2.92, 40.9], [-6.35, 6.36, 40.91], [-9.64, 1.15, 40.28], [-0.78, 1.17, 39.28], [-4.08, 6.38, 38.65], [-4.08, 2.93, 38.65], [-9.07, 6.52, 38.49], [-9.07, 2.75, 38.49], [-6.57, 2.92, 38.46], [-6.57, 6.34, 38.47], [-10.71, 4.64, 38.28], [-2.42, 4.66, 38.14], [-0.52, 3.09, 37.76], [-0.5, 6.2, 37.76], [-3.51, 1.16, 37.1], [-9.52, 1.15, 36.64], [-6.55, 3.07, 36.01], [-6.55, 6.2, 36.01], [-8.43, 4.63, 35.57], [-4.67, 4.64, 35.58], [-0.54, 6.3, 35.29], [-0.54, 2.98, 35.29], [-3.03, 6.47, 35.37], [-3.03, 2.8, 35.36], [-10.14, 2.94, 35.15], [-10.14, 6.33, 35.15], [-6.85, 1.15, 34.43], [-3.83, 1.15, 33.76], [-0.41, 6.37, 32.83], [-0.41, 2.9, 32.83], [-7.51, 2.72, 32.67], [-7.51, 6.54, 32.67], [-9.94, 2.67, 32.78], [-9.94, 6.59, 32.78], [-5.92, 4.63, 32.76], [-2.19, 4.63, 32.45], [-4.08, 6.26, 32.15], [-4.08, 3.0, 32.13], [-1.83, 1.15, 31.98]], "largest_force_eV_per_A": 0.041}, "run_times": ["structure search with the learned potential PET-MAD and D3 (168 atoms): 478 s on 16 vCPUs (AMD EPYC).", "r²SCAN+rVV10 potentials and edges of a bulk crystal in our DFT code, 2 runs (4 to 48 atoms): 8 to 15 s each on 16 vCPUs (AMD EPYC, Intel Xeon).", "HSE06 band edges of a bulk crystal in our DFT code (4 atoms): 13 s on 16 vCPUs (AMD EPYC).", "HSE06 band edges of a bulk crystal in our DFT code (48 atoms): 32 s on 60 vCPUs (AMD EPYC).", "r²SCAN+rVV10 relaxation of a slab in our DFT code, 5 runs (72 to 168 atoms): 73 to 1,548 s each on 16 vCPUs (Intel Xeon).", "r²SCAN+rVV10 single point of a slab in our DFT code, 5 runs (72 to 168 atoms): 138 to 1,088 s each on 16 vCPUs (Intel Xeon)."]}